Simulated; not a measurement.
{"series": "Adsorption of the hydrides of C, N, O and F on β-Si₃N₄(0001) with 6.0 NH₂ and 6.0 NH per nm², beyond DFT", "what_changes": "the element", "about": "These values are gathered from the members' own records, and the series may have further members that aren't given here. A pair of members is compared in the methods that have both. The methods disagree on it if two put it in opposite orders, each by more than any stated margin, and it's otherwise too close to tell if one is within that margin. Signs are counted likewise. A percentage is null where the mean size is within the margin. Agreement between methods doesn't show that they're right.", "quantities": [{"quantity": "adsorption energy, in eV", "methods_and_checks": ["Plane-wave PAW DFT, with one adsorbate in a periodic slab's cell. A learned potential proposed the poses, r²SCAN+rVV10 relaxed the best, and the other functionals took its lowest structure, which they relaxed again on metals and left as it was elsewhere, so another form may be lower in them. Each value is for the lowest structure found in which the adsorbate stays whole, counted from the clean slab and the free adsorbate, and is negative for binding. A member that reacted in every start, or in effect in its lowest structure, is missing. Reactions weren't searched for and no barrier was calculated, so a member with no remark on a lower product may be only metastable too. Members can also differ in their cell, as each one's coverage shows, and unlike surfaces in their slab's thickness and in how fully they're ended. The methods beyond DFT are single points on r²SCAN+rVV10's structures. The RPA takes the whole slab and PBEsol's orbitals, and rSE adds renormalised single excitations. A CCSD(T)-corrected value is RPA+rSE's on the slab, or failing that r²SCAN+rVV10's, plus CCSD(T)'s difference from it on a capped cluster."], "members": [{"member": "CH4", "note": "0.7 per nm²; no bond to the surface; in r²SCAN+rVV10 its class is unchecked against measurements; in CCSD(T) its class is unchecked against measurements", "CCSD(T)-corrected": -0.11, "RPA+rSE": -0.12, "RPA": -0.08, "r²SCAN+rVV10": -0.15, "rev-vdW-DF2": -0.12, "RPBE-D3": -0.15, "HSE06-D3": -0.16, "ωB97M-V": -0.15}, {"member": "NH3", "note": "0.7 per nm²; hydrogen-bonded; in r²SCAN+rVV10 its class is unchecked against measurements; in CCSD(T) its class is unchecked against measurements", "CCSD(T)-corrected": -0.22, "RPA+rSE": -0.26, "RPA": -0.16, "r²SCAN+rVV10": -0.3, "rev-vdW-DF2": -0.24, "RPBE-D3": -0.31, "HSE06-D3": -0.29, "ωB97M-V": -0.27}, {"member": "H2O", "note": "0.7 per nm²; hydrogen-bonded; in r²SCAN+rVV10 its class is unchecked against measurements; in CCSD(T) its class is unchecked against measurements", "CCSD(T)-corrected": -0.43, "RPA+rSE": -0.51, "RPA": -0.35, "r²SCAN+rVV10": -0.57, "rev-vdW-DF2": -0.47, "RPBE-D3": -0.55, "HSE06-D3": -0.51, "ωB97M-V": -0.5}, {"member": "HF", "note": "0.7 per nm²; hydrogen-bonded; in r²SCAN+rVV10 its class is unchecked against measurements; in CCSD(T) its class is unchecked against measurements", "CCSD(T)-corrected": -0.63, "RPA+rSE": -0.7, "RPA": -0.56, "r²SCAN+rVV10": -0.8, "rev-vdW-DF2": -0.73, "RPBE-D3": -0.76, "HSE06-D3": -0.72, "ωB97M-V": -0.67}], "agreement": {"margin": 0.05, "all methods": {"on_each_member's_sign": {"agree": 4, "disagree": 0}, "on_each_pair's_order": {"agree": 6, "disagree": 0}}, "RPA+rSE against CCSD(T)-corrected": {"on_each_member's_sign": {"agree": 4, "disagree": 0}, "on_each_pair's_order": {"agree": 6, "disagree": 0}, "mean_difference": -0.05, "mean_absolute_difference_as_percent_of_the_mean_size": 14.4, "mean_absolute_difference_in_changes_between_members_as_percent_of_their_mean_size": 13.6}, "RPA against CCSD(T)-corrected": {"on_each_member's_sign": {"agree": 4, "disagree": 0}, "on_each_pair's_order": {"agree": 6, "disagree": 0}, "mean_difference": 0.06, "mean_absolute_difference_as_percent_of_the_mean_size": 17.3, "mean_absolute_difference_in_changes_between_members_as_percent_of_their_mean_size": 9.0}, "r²SCAN+rVV10 against CCSD(T)-corrected": {"on_each_member's_sign": {"agree": 4, "disagree": 0}, "on_each_pair's_order": {"agree": 6, "disagree": 0}, "mean_difference": -0.107, "mean_absolute_difference_as_percent_of_the_mean_size": 30.9, "mean_absolute_difference_in_changes_between_members_as_percent_of_their_mean_size": 25.4}, "rev-vdW-DF2 against CCSD(T)-corrected": {"on_each_member's_sign": {"agree": 4, "disagree": 0}, "on_each_pair's_order": {"agree": 6, "disagree": 0}, "mean_difference": -0.0425, "mean_absolute_difference_as_percent_of_the_mean_size": 12.2, "mean_absolute_difference_in_changes_between_members_as_percent_of_their_mean_size": 16.4}, "RPBE-D3 against CCSD(T)-corrected": {"on_each_member's_sign": {"agree": 4, "disagree": 0}, "on_each_pair's_order": {"agree": 6, "disagree": 0}, "mean_difference": -0.095, "mean_absolute_difference_as_percent_of_the_mean_size": 27.3, "mean_absolute_difference_in_changes_between_members_as_percent_of_their_mean_size": 16.9}, "HSE06-D3 against CCSD(T)-corrected": {"on_each_member's_sign": {"agree": 4, "disagree": 0}, "on_each_pair's_order": {"agree": 6, "disagree": 0}, "mean_difference": -0.0725, "mean_absolute_difference_as_percent_of_the_mean_size": 20.9, "mean_absolute_difference_in_changes_between_members_as_percent_of_their_mean_size": 7.3}, "ωB97M-V against CCSD(T)-corrected": {"on_each_member's_sign": {"agree": 4, "disagree": 0}, "on_each_pair's_order": {"agree": 6, "disagree": 0}, "mean_difference": -0.05, "mean_absolute_difference_as_percent_of_the_mean_size": 14.4, "mean_absolute_difference_in_changes_between_members_as_percent_of_their_mean_size": 5.6}}}]}